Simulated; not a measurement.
{"property": "nucleation of a metal on a surface: a small cluster, flat against heaped", "metal": "Sn", "atoms": 5, "substrate": "bare MgO(100)", "series": ["Sn clusters on bare MgO(100), by the number of atoms", "Clusters of 5 atoms on bare MgO(100), by the metal", "Clusters of 5 Sn atoms, by the substrate"], "slab": "The slab was cut from the bulk crystal, with 3 planes, of which the lowest is held. Its back is bare and relaxed. Its cell has 96 atoms.", "method": "Plane-wave PAW DFT, with a dipole correction, a 2×2 k-mesh shifted off Γ and 0.03 eV of Gaussian smearing, from which the energies are extrapolated to none. r²SCAN+rVV10 (cutoff 570 eV) chose the structures. PBEsol (510 eV) and rev-vdW-DF2 (510 eV) relaxed those again wherever they give a value, with no wider search. All are on r²SCAN+rVV10's lattice. In the DFT code each final energy had a search for lower electronic states with collinear spins, which doesn't try every magnetic order. There is no spin–orbit, zero-point or thermal term, and no vibrations were calculated. The free atom is in each method's lowest state, which needn't be the real atom's.", "search": "The learned potentials PET-MAD-S v1.6.0 and PET-OMat-S v1.0.0 (with D3) and a third one relaxed 470 random, grown and altered starts, and any that split or came within 4.3 Å of its periodic image was dropped. r²SCAN+rVV10 at 450 eV on a 1×1 k-mesh shifted off Γ began to relax 17 of their low structures, and went on with 7, of which 4 had the full settings. A potential also chose some of the relaxations' steps, but every structure here ends on DFT's own forces (at most 0.06 eV/Å, or 0.08 in the other relaxed methods).", "definitions": "A cluster is heaped if an atom sits on top of others, or stands over 1.2 Å above one and clearly further from the slab, so an upright one counts. Any other is called flat, and can be tilted, puckered or even three-dimensional. Either may be a saddle. One under which a bond of the slab has parted counts apart, as reacted. Reactions, alloying and defects weren't searched for. But for their difference, the energies are of the lower of flat and heaped, and a positive binding is a gain.", "known_errors": "This method missed our own marks against measurements. In r²SCAN+rVV10, dimers' binding on metals had a median error of 47% (0.09 eV; always guessing the measured median gives 34%), too strong in 6 of 14, with the right sign in 10 of 11 changes over 0.1 eV. Lone atoms' binding, nearly all on metals, had a median error of 26% (0.53 eV; always guessing the measured median gives 15%), too strong in 21 of 26, with the right sign in 48 of 62 changes over 0.1 eV. Whether the flat cluster of six is the lower gave the observed wetting in 50 of 59 pairs, and wrongly said 'wets' in 9 and 'does not wet' in 0, while guessing that metals alone are wetted gets 50. No nitride, silica or passivated face was among these. A search of twice the effort from another seed, on 25 random pairs of this sort, ended over 0.1 eV lower for 8 of 129 structures and as much higher for 1 (by at most 1.2 eV, or 11% of that one's binding against free atoms). It found 6 forms that the first hadn't, and missed 3. With a denser mesh (and a metal one layer thicker) or a wider sheet, the binding per atom of 12 clusters of four against free atoms moved by at most 0.09 eV (2%). Heaped less flat moved by at most 0.11 eV (10% of its mean size), but for one case whose new search missed the lowest heap, by 2.0 eV.", "doubts": ["Some of these results are doubtful; see the notes after them."], "note": "Its flat form's atoms differ in height by 1.2 Å, so that form isn't a level layer.", "energies_eV": {"heaped less flat, for the whole cluster (positive if flat is lower)": {"r²SCAN+rVV10": -0.18, "PBEsol": -0.26, "rev-vdW-DF2": -0.24}, "binding per atom, against lone adatoms": {"r²SCAN+rVV10": 1.26, "PBEsol": 1.52, "rev-vdW-DF2": 1.41}, "binding of the last atom, against a lone adatom": {"r²SCAN+rVV10": 1.32, "PBEsol": 1.64, "rev-vdW-DF2": 1.5}, "binding per atom, against free atoms": {"r²SCAN+rVV10": 2.77, "PBEsol": 2.92, "rev-vdW-DF2": 2.7}, "binding against two clusters, of 3 and 2 atoms": {"r²SCAN+rVV10": 1.79, "PBEsol": 2.03, "rev-vdW-DF2": 1.91}}, "agreement_on_the_sign": {"heaped less flat, for the whole cluster (positive if flat is lower)": "all 3 methods agree", "binding per atom, against lone adatoms": "all 3 methods agree"}, "structures_in_r²SCAN+rVV10": {"surface_cell_ang": [[11.87, 0.0], [0.0, 11.87]], "flat": {"shape": "planar", "raised_atoms": 0, "distances_between_neighbours_ang": [2.7, 2.88, 2.88, 2.99, 3.05, 3.07, 3.52], "each_atom's_nearest_in_the_slab_ang": ["O 2.32", "O 2.33", "O 2.52", "O 3.23", "Mg 3.55"], "heights_over_the_clean_slab's_highest_atom_but_H_ang": [2.37, 2.46, 2.49, 3.1, 3.56], "largest_move_of_a_slab_atom_but_H_ang": 0.13, "bader_charge_e": -0.25, "atoms'_Hirshfeld_moments_muB": [0.0, 0.0, 0.0, 0.0, 0.0], "moment_of_the_cell_muB": 0.0, "highest_filled_and_lowest_empty_level_on_the_mesh_from_the_vacuum_eV": [-4.41, -3.38], "binding_within_the_cluster_lifted_off_and_frozen_eV": 10.97, "binding_of_that_frozen_cluster_to_the_slab_eV": 2.73, "distance_to_its_periodic_image_ang": 7.0, "atoms_from_its_middle_ang": ["Sn -2.31 1.70 -0.43", "Sn -2.00 -1.28 -0.34", "Sn 1.01 -1.77 -0.30", "Sn 0.43 1.19 0.30", "Sn 2.88 0.16 0.76"], "nearest_slab_atoms_ang": ["O -1.97 1.62 -2.72", "O -1.96 -1.34 -2.67", "O 1.01 -1.35 -2.79", "Mg -3.50 3.16 -2.83", "Mg -3.54 0.13 -2.82", "Mg -0.46 -2.91 -2.81", "Mg 2.52 -2.87 -2.81", "O 1.00 1.64 -2.84", "Mg -0.42 0.16 -2.81", "Mg -3.49 -2.88 -2.80", "Mg -0.45 3.15 -2.82"]}, "heaped": {"shape": "three-dimensional", "raised_atoms": 3, "distances_between_neighbours_ang": [2.82, 2.82, 2.85, 2.85, 2.86, 2.86, 3.34], "each_atom's_nearest_in_the_slab_ang": ["O 6.06", "Mg 3.68", "O 2.43", "Mg 3.68", "O 2.43"], "heights_over_the_clean_slab's_highest_atom_but_H_ang": [5.98, 3.7, 2.48, 3.7, 2.48], "largest_move_of_a_slab_atom_but_H_ang": 0.1, "bader_charge_e": -0.17, "atoms'_Hirshfeld_moments_muB": [0.0, 0.0, 0.0, 0.0, 0.0], "moment_of_the_cell_muB": 0.0, "highest_filled_and_lowest_empty_level_on_the_mesh_from_the_vacuum_eV": [-4.89, -3.27], "binding_within_the_cluster_lifted_off_and_frozen_eV": 12.23, "binding_of_that_frozen_cluster_to_the_slab_eV": 1.65, "distance_to_its_periodic_image_ang": 7.9, "atoms_from_its_middle_ang": ["Sn 0.00 0.00 2.31", "Sn -1.67 0.00 0.03", "Sn 0.00 -1.97 -1.19", "Sn 1.67 0.00 0.03", "Sn 0.00 1.97 -1.19"], "nearest_slab_atoms_ang": ["O 0.00 -1.48 -3.57", "O 0.00 1.48 -3.57", "Mg -1.52 -3.01 -3.71", "Mg 1.52 3.01 -3.71", "Mg 1.52 -3.01 -3.71", "Mg -1.52 3.01 -3.71"]}}, "lone_adatom": {"binding_against_the_free_atom_eV": {"r²SCAN+rVV10": 1.52, "PBEsol": 1.4, "rev-vdW-DF2": 1.3}, "in_r²SCAN+rVV10": {"each_atom's_nearest_in_the_slab_ang": ["O 2.25"], "heights_over_the_clean_slab's_highest_atom_but_H_ang": [2.36], "largest_move_of_a_slab_atom_but_H_ang": 0.11, "bader_charge_e": -0.11, "atoms'_Hirshfeld_moments_muB": [1.4], "moment_of_the_cell_muB": 2.0, "highest_filled_and_lowest_empty_level_on_the_mesh_from_the_vacuum_eV": [-4.03, -2.21]}}, "free_atom's_unpaired_electrons": {"r²SCAN+rVV10": 2.0, "PBEsol": 2.0, "rev-vdW-DF2": 2.0, "HSE06+D3(BJ)": 2.0}, "clean_slab_in_r²SCAN+rVV10": {"band_edges_from_the_vacuum_on_a_2x2_mesh_through_Gamma_eV": [-5.46, -1.36]}, "other_runs": "Those of the lone adatom, the clean slab and the other references are in this pair's record of two atoms, and each smaller cluster's in its own.", "notes_on_the_results": {"doubts": ["The program questioned the state or energy of the lone adatom in HSE06+D3(BJ) (dispersion_reference_change), the free atom in PBEsol (fractionally_occupied_shell) and the free atom in rev-vdW-DF2 (fractionally_occupied_shell)."]}, "run_times": ["relaxations with a learned potential, and not DFT, 5 runs (101 atoms): 1 to 24 s each on one shared H100.", "search for a cluster's structures on the learned potential PET-MAD-S v1.6.0 (101 atoms): 259 s on 8 vCPUs (Intel Xeon).", "search for a cluster's structures on the learned potential PET-OMat-S v1.0.0 (101 atoms): 439 s on 8 vCPUs (AMD EPYC).", "r²SCAN+rVV10 points of a first look at a cluster, in the DFT code, 3 runs (101 atoms): 127 to 178 s each on 8 vCPUs (AMD EPYC, AMD EPYC 9755).", "r²SCAN+rVV10 points of a first look at a cluster (first steps chosen on PET-MAD-S v1.6.0, corrected to them), in the DFT code, 8 runs (101 atoms): 99 to 422 s each on 8 vCPUs (AMD EPYC, AMD EPYC 9755, Intel Xeon).", "r²SCAN+rVV10 points of a first look at a cluster (first steps chosen on PET-OMat-S v1.0.0, corrected to them), in the DFT code, 6 runs (101 atoms): 138 to 332 s each on 8 vCPUs (AMD EPYC, AMD EPYC 9755, Intel Xeon).", "r²SCAN+rVV10 points that relax a cluster (first steps chosen on PET-MAD-S v1.6.0, corrected to them), in the DFT code, 2 runs (101 atoms): 43 to 134 s each on 8 vCPUs (AMD EPYC, Intel Xeon).", "r²SCAN+rVV10 points that relax a cluster (first steps chosen on PET-OMat-S v1.0.0, corrected to them), in the DFT code, 3 runs (101 atoms): 67 to 342 s each on 8 vCPUs (AMD EPYC 9755, Intel Xeon).", "r²SCAN+rVV10 points that relax a cluster, in the DFT code (101 atoms): 33 s on 8 vCPUs (AMD EPYC 9755).", "r²SCAN+rVV10 points that relax a cluster, with the search for lower states (first steps chosen on PET-MAD-S v1.6.0, corrected to them), in the DFT code, 3 runs (101 atoms): 415 to 1,277 s each on 16 vCPUs (AMD EPYC, AMD EPYC 9755, Intel Xeon).", "r²SCAN+rVV10 points that relax a cluster, with the search for lower states, in the DFT code (101 atoms): 504 s on 16 vCPUs (Intel Xeon).", "PBEsol points that relax a cluster, with the search for lower states (first steps chosen on PET-MAD-S v1.6.0, corrected to them), in the DFT code (101 atoms): 553 s on 16 vCPUs (Intel Xeon).", "rev-vdW-DF2 points that relax a cluster, with the search for lower states (first steps chosen on PET-MAD-S v1.6.0, corrected to them), in the DFT code (101 atoms): 256 s on 16 vCPUs (AMD EPYC).", "r²SCAN+rVV10 single points of a cluster lifted off its slab, with the search for lower states, in the DFT code, 2 runs (5 atoms): 183 to 202 s each on 8 vCPUs (Intel Xeon).", "PBEsol points that relax a cluster, with the search for lower states, in the DFT code (101 atoms): 395 s on 16 vCPUs (Intel Xeon).", "rev-vdW-DF2 points that relax a cluster, with the search for lower states, in the DFT code (101 atoms): 263 s on 16 vCPUs (Intel Xeon)."]}